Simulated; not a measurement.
{"material": "Fd-3m ZnAl₂O₄(111) on P6₃/mmc LiNbO₂(0001)", "family": "junctions of semiconductors and insulators", "design": {"substrate": "LiNbO2", "film": "ZnAl2O4", "fit": 1}, "method": "One abrupt interface between two stoichiometric slabs in vacuum, at 0 K, with the film strained to the substrate. Indices are on the axes of each space group's standard setting. Each crystal was relaxed beforehand in r²SCAN+rVV10 in VASP. The learned potential PET-MAD ranked its faces and endings, and with D3 chose the arrangement, and but for magnetic metals and some other magnets set the film's thinning and inner displacements and each slab's far face, which DFT holds as they are. r²SCAN+rVV10 in our DFT code (PAW, 480 eV, dipole correction) relaxed up to 6 Å on each side of the interface, and the same atoms of each slab alone, for up to three pairs of endings. The values are those of the pair with the highest work of separation less the cost of its two cuts, which is the potential's less what the bare slabs gain in DFT. That pair's bare film is then compared, by its shape, with a table, made once beforehand, of the substrates that this library's calculations relaxed for the same cut of its face. Here the most like of them lies clearly above the lowest in a cell that tiles this one, of those with no more paired anions. So the film is also started from that lowest slab, strained to fit, and relaxed and run in the same way as the search's. It ends 0.40 J/m² lower, so the work of separation, the film's bare levels and the dipole are that film's. The field that carries the film's band edges to the interface in the joined cell is still fitted with the search's own film. Band edges are those of the unstrained bulk crystals in HSE06, plus any spin–orbit shift, lined up by the atoms' potentials in each slab's middle, and followed to the interface along any field there. The spin–orbit shifts of LiNbO₂ and ZnAl₂O₄ are from r²SCAN in VASP.", "check_against_measurements": {"summary": "The valence offsets were compared with published measurements on 103 pairs, whatever face was measured, and the conduction offsets on 40, many of them derived from measured gaps. They were 0.91 and 0.93 eV off (root mean square). Half of the valence offsets were within 0.38 eV, but 19 missed by over 1 eV, and the worst by 3.9 eV. Sorted afterwards, those with a face that is said to be made neutral by a partly filled plane, or with a warning of a field, did no better than predicting no change, and those with a gap of over 6 eV were about 1.2 eV off. The work and the dipole are unchecked. About a fifth of the library was added after this comparison: most of its magnets, ordered alloys and semimetals, every crystal of over 24 atoms, and those with Pr, Nd or a noble gas.", "properties": {"valence offset": {"bar": "missed, with a mean error in a change of 0.92 eV, against a bar of 0.35 and 1.76 for predicting no change", "least_change_taken_as_resolved": "0.95 eV"}, "conduction offset": {"bar": "missed, with a mean error in a change of 0.70 eV, against a bar of 0.35 and 1.42 for predicting no change", "least_change_taken_as_resolved": "0.95 eV"}}}, "known_limit": "Our DFT code often warns that a k-mesh, which is shifted off Γ, lacks the crystal's symmetry. For 107 bulk crystals with that warning, the HSE06 gaps were within 0.1 eV of VASP's. Its effect on the slabs is untested.", "warnings": ["Nothing tests how far the two crystals would react in time, or whether this interface could be grown. Other faces, endings or oxygen contents can give very different values."], "caution": "Some of these results are doubtful; see the notes after them.", "substrate": {"formula": "LiNbO2", "space_group": "P6_3/mmc", "lattice_lengths_A": [2.896, 2.896, 10.366], "face": "(0001)", "cells_in_the_ending": 2, "outer_planes_before_relaxing": "Li, O₂ at 1.3 Å, Nb₂ at 2.6 Å", "on_the_relaxed_bare_face": "each element's outermost atom lies at a depth of 0.0 Å for Li, 0.9 Å for O and 2.2 Å for Nb", "hse06_gap_eV": 2.36, "r2scan_rvv10_gap_without_spin_orbit_coupling_eV": 1.85, "spin_orbit_coupling_included": true, "bare_ionisation_energy_eV": 1.78, "bare_electron_affinity_eV": -0.58}, "film": {"formula": "ZnAl2O4", "space_group": "Fd-3m", "lattice_lengths_A": [8.061, 8.061, 8.061], "face": "(111)", "cells_in_the_ending": 2, "outer_planes_before_relaxing": "Al, Zn₂ at 0.6 Å, O₈ at 1.3 Å, Al₆ at 2.3 Å", "on_the_relaxed_bare_face": "each element's outermost atom lies at a depth of 0.0 Å for O, 1.1 Å for Zn and 1.3 Å for Al", "note": "The lattice lengths are the unstrained crystal's, and the bare levels the strained film's.", "hse06_gap_eV": 6.04, "r2scan_rvv10_gap_without_spin_orbit_coupling_eV": 4.76, "spin_orbit_coupling_included": true, "bare_ionisation_energy_eV": 8.61, "bare_electron_affinity_eV": 2.57}, "fit": "2 cells of ZnAl₂O₄(111) on 8 of LiNbO₂(0001), with [1-10] along [11-20], in 58.1 Å² and 240 atoms; the film is strained by +1.6% and +1.6% in the plane and −0.8% along its normal", "values": {"valence_offset_eV": -2.76, "conduction_offset_eV": 0.93, "work_of_separation_J_per_m2": 2.8, "shortest_distance_across_A": 1.78, "interface_dipole_eV": 4.08, "alignment": "straddling (type I), with the lower conduction edge in LiNbO₂ and the higher valence edge in LiNbO₂"}, "standard_errors": {"valence_offset_eV": 0.1, "conduction_offset_eV": 0.1, "interface_dipole_eV": 0.1}, "definitions": {"valence_offset_eV": "The film's valence edge less the substrate's.", "conduction_offset_eV": "The film's conduction edge less the substrate's.", "work_of_separation_J_per_m2": "The energy to part the interface into two relaxed slabs, with the film still strained.", "shortest_distance_across_A": "The shortest distance between an atom of the substrate and one of the film.", "interface_dipole_eV": "How far joining raises the film's levels against the substrate's, from where a common vacuum level puts them.", "standard_errors": "Rough allowances for tied endings, a field in a slab, charge in r²SCAN's bands or a semimetal's gap on the k-mesh. They aren't statistical, and leave out the method's own error."}, "search": ["the learned potential PET-MAD, with D3's dispersion, relaxed 32 placings, and has a work of separation of 3.27 J/m² for this one, against its own bare slabs", "LiNbO₂(0001) is made neutral by a partly filled outer plane, and ends, before relaxing and in 2 cells of its face, in Li, O₂ at 1.3 Å, Nb₂ at 2.6 Å", "ZnAl₂O₄(111) is made neutral by a partly filled outer plane, and ends, before relaxing and in 2 cells of its face, in Al, Zn₂ at 0.6 Å, O₈ at 1.3 Å, Al₆ at 2.3 Å"], "other_endings": [], "bonding": "shortest distance across 1.78 Å (O–Li, the film's atom first); contacts within 1.17 times their covalent radii and 0.7 Å of both atoms' shortest: O–Li 13.8 per nm² at 1.78–2.24 Å, Al–O 5.2 per nm² at 1.93–2.13 Å, Zn–O 3.4 per nm² at 2.06–2.14 Å, Zn–Li 3.4 per nm² at 2.38–2.40 Å", "structure": {"cell_A": [[-5.792, 0.0, 0.0], [0.0, -10.033, 0.0], [0.0, 0.0, 51.84]], "symbols": "Li O O Nb Nb O O Li Li O O Nb Nb O O Li Li O O Nb Nb O O Li Li O O Nb Nb O O Li Li O O Nb Nb O O Li Li O O Nb Nb O O Li Li O O Nb Nb O O Li Li O O Nb Nb O O Li Li O O Nb Nb O O Li Li O O Nb Nb O O Li Li O O Nb Nb O O Li Li O O Nb Nb O O Li Li O O Nb Nb O O Li Li O O Nb Nb O O Li Li O O Nb Nb O O Li Li O O Nb Nb O O Li Al Zn Zn O O O O O O O O Al Al Al Al Al Al O O O O O O O O Zn Zn Al Al Zn Zn O O O O O O O O Al Al Al Al Al Al O O O O O O O O Zn Zn Al Al Zn Zn O O O O O O O O Al Al Al Al Al Al O O O O O O O O Zn Zn Al Al Zn Zn O O O O O O O O Al Al Al Al Al Al O O O O O O O O Zn Zn Al", "substrate_atoms": 128, "positions_from_the_learned_potential_A": [[-1.4, -7.5, 6.63], [-2.87, -6.67, 7.46], [-4.36, -9.21, 7.54], [-4.35, -5.86, 8.79], [-5.78, -8.36, 8.85], [-2.91, -6.7, 10.13], [-4.33, -9.19, 10.16], [-1.45, -7.53, 11.4], [-4.33, -7.52, 11.39], [-4.34, -5.85, 12.66], [-5.79, -8.36, 12.66], [-2.9, -6.69, 13.99], [-4.34, -9.2, 13.99], [-4.34, -5.85, 15.31], [-5.79, -8.36, 15.31], [-1.45, -7.52, 16.58], [-4.34, -7.52, 16.58], [-2.9, -6.69, 17.85], [-4.34, -9.2, 17.85], [-4.34, -5.85, 19.17], [-5.79, -8.36, 19.17], [-2.9, -6.69, 20.49], [-4.34, -9.2, 20.49], [-1.45, -7.53, 21.76], [-4.34, -7.53, 21.76], [-4.34, -5.85, 23.01], [-0.01, -8.34, 23.0], [-2.89, -6.7, 24.34], [-4.35, -9.19, 24.33], [-4.28, -5.82, 25.68], [-0.0, -8.33, 25.59], [-5.74, -9.96, 27.04], [-2.85, -4.99, 6.63], [-4.31, -4.16, 7.46], [-0.02, -6.7, 7.54], [-0.01, -3.35, 8.79], [-1.44, -5.85, 8.85], [-4.36, -4.19, 10.13], [-5.78, -6.68, 10.16], [-2.9, -5.02, 11.4], [-5.78, -5.01, 11.39], [-5.79, -3.34, 12.66], [-1.45, -5.85, 12.66], [-4.34, -4.18, 13.99], [-5.79, -6.69, 13.99], [-5.79, -3.34, 15.31], [-1.45, -5.85, 15.31], [-2.9, -5.02, 16.58], [-5.79, -5.02, 16.58], [-4.34, -4.18, 17.85], [-5.79, -6.69, 17.85], [-5.79, -3.34, 19.17], [-1.45, -5.85, 19.17], [-4.34, -4.18, 20.49], [-5.79, -6.69, 20.49], [-2.9, -5.02, 21.76], [-5.79, -5.01, 21.75], [-5.78, -3.34, 23.01], [-1.44, -5.85, 23.0], [-4.35, -4.18, 24.34], [-0.0, -6.67, 24.3], [-0.01, -3.33, 25.64], [-1.5, -5.81, 25.69], [-5.65, -6.83, 26.76], [-5.75, -10.01, 6.63], [-1.42, -9.18, 7.46], [-2.92, -1.68, 7.54], [-2.91, -8.37, 8.79], [-4.33, -0.83, 8.85], [-1.46, -9.2, 10.13], [-2.88, -1.66, 10.16], [-5.79, -0.01, 11.4], [-2.88, -10.03, 11.39], [-2.9, -8.36, 12.66], [-4.34, -0.84, 12.66], [-1.45, -9.2, 13.99], [-2.9, -1.67, 13.99], [-2.9, -8.36, 15.31], [-4.34, -0.84, 15.31], [0.0, 0.0, 16.58], [-2.9, -0.0, 16.58], [-1.45, -9.2, 17.85], [-2.9, -1.67, 17.85], [-2.9, -8.36, 19.17], [-4.34, -0.84, 19.17], [-1.45, -9.2, 20.49], [-2.9, -1.67, 20.49], [-0.0, -10.03, 21.76], [-2.9, -10.03, 21.76], [-2.9, -8.36, 23.0], [-4.35, -0.84, 23.01], [-1.46, -9.19, 24.34], [-2.91, -1.69, 24.33], [-2.9, -8.37, 25.64], [-4.36, -0.82, 25.6], [-3.16, -0.37, 26.95], [-4.3, -2.49, 6.63], [-5.76, -1.66, 7.46], [-1.47, -4.19, 7.54], [-1.46, -0.84, 8.79], [-2.88, -3.34, 8.85], [-0.01, -1.68, 10.13], [-1.43, -4.17, 10.16], [-4.34, -2.51, 11.4], [-1.44, -2.5, 11.39], [-1.45, -0.84, 12.66], [-2.9, -3.34, 12.66], [-5.79, -1.67, 13.99], [-1.45, -4.18, 13.99], [-1.45, -0.84, 15.31], [-2.9, -3.34, 15.31], [-4.34, -2.51, 16.58], [-1.45, -2.51, 16.58], [-5.79, -1.67, 17.85], [-1.45, -4.18, 17.85], [-1.45, -0.84, 19.17], [-2.9, -3.34, 19.17], [-5.79, -1.67, 20.49], [-1.45, -4.18, 20.49], [-4.35, -2.51, 21.76], [-1.45, -2.51, 21.76], [-1.47, -0.85, 23.02], [-2.9, -3.35, 23.01], [-0.01, -1.67, 24.34], [-1.43, -4.18, 24.32], [-1.49, -0.84, 25.64], [-2.86, -3.45, 25.71], [-1.74, -2.29, 26.93], [-5.65, -6.6, 45.21], [-5.65, -3.16, 44.61], [-2.76, -8.38, 44.56], [-1.43, -2.4, 44.21], [-5.65, -5.1, 44.39], [-4.08, -2.4, 44.21], [-4.32, -7.35, 44.42], [-2.75, -0.08, 44.17], [-1.18, -7.35, 44.42], [-5.65, -9.94, 44.12], [-2.76, -4.97, 44.11], [-1.38, -5.72, 43.14], [-5.65, -8.42, 43.12], [-4.13, -5.72, 43.14], [-4.2, -0.81, 43.3], [-2.76, -3.24, 43.32], [-1.31, -0.81, 43.3], [-5.65, -6.63, 42.34], [-2.75, -1.62, 42.23], [-4.06, -4.24, 42.05], [-5.65, -1.39, 42.08], [-1.45, -4.24, 42.05], [-1.14, -9.19, 42.05], [-2.75, -6.48, 42.08], [-4.37, -9.19, 42.05], [-5.65, -3.22, 41.47], [-2.76, -8.35, 41.44], [-5.65, -10.0, 40.88], [-2.76, -4.92, 40.85], [-5.65, -6.63, 40.31], [-2.76, -1.6, 40.33], [-1.48, -5.69, 39.64], [-5.64, -8.48, 39.64], [-4.03, -5.7, 39.64], [-4.37, -0.67, 39.64], [-2.75, -3.47, 39.64], [-1.14, -0.68, 39.64], [-5.64, -3.28, 39.51], [-2.75, -8.3, 39.51], [-1.3, -9.13, 38.55], [-5.65, -1.61, 38.55], [-4.2, -9.13, 38.55], [-4.2, -4.12, 38.55], [-2.75, -6.63, 38.55], [-1.3, -4.12, 38.55], [-5.65, -9.97, 37.59], [-2.76, -4.95, 37.59], [-4.03, -7.56, 37.46], [-5.65, -4.77, 37.47], [-1.47, -7.55, 37.47], [-1.13, -2.54, 37.46], [-2.76, -9.78, 37.47], [-4.37, -2.53, 37.47], [-5.64, -6.63, 36.84], [-2.75, -1.61, 36.84], [-5.65, -3.28, 36.24], [-2.75, -8.3, 36.24], [-5.65, -9.97, 35.64], [-2.76, -4.95, 35.64], [-1.48, -9.03, 35.02], [-5.64, -1.79, 35.02], [-4.03, -9.05, 35.02], [-4.37, -4.02, 35.02], [-2.75, -6.81, 35.02], [-1.14, -4.03, 35.02], [-5.64, -6.63, 34.9], [-2.75, -1.61, 34.9], [-1.3, -2.44, 33.93], [-5.65, -4.95, 33.93], [-4.2, -2.44, 33.93], [-4.2, -7.46, 33.93], [-2.75, -9.97, 33.93], [-1.3, -7.46, 33.93], [-5.65, -3.28, 32.97], [-2.76, -8.29, 32.97], [-4.03, -0.87, 32.84], [-5.65, -8.11, 32.85], [-1.47, -0.86, 32.85], [-1.13, -5.89, 32.84], [-2.76, -3.09, 32.85], [-4.37, -5.88, 32.85], [-5.64, -9.97, 32.24], [-2.74, -4.95, 32.25], [-5.64, -6.64, 31.64], [-2.75, -1.6, 31.63], [-5.66, -3.25, 31.05], [-2.74, -8.33, 31.04], [-1.49, -2.36, 30.41], [-5.63, -5.11, 30.42], [-4.04, -2.37, 30.39], [-4.34, -7.36, 30.42], [-2.77, -0.15, 30.42], [-1.14, -7.35, 30.43], [-5.65, -9.97, 30.29], [-2.72, -4.94, 30.26], [-1.26, -5.79, 29.35], [-5.64, -8.32, 29.3], [-4.2, -5.8, 29.36], [-4.24, -0.79, 29.31], [-2.75, -3.25, 29.33], [-1.31, -0.75, 29.31], [-5.63, -6.61, 28.44], [-2.77, -1.61, 28.31], [-3.99, -4.26, 28.19], [-5.71, -1.5, 28.28], [-1.47, -4.15, 28.12], [-1.2, -9.19, 28.3], [-2.72, -6.38, 28.19], [-4.3, -9.24, 28.24], [-5.51, -3.29, 27.7], [-2.74, -8.21, 27.78], [-2.74, -4.97, 27.01]], "relaxed_positions_A": [[-1.4, -7.5, 6.63], [-2.87, -6.67, 7.46], [-4.36, -9.21, 7.54], [-4.35, -5.86, 8.79], [-5.78, -8.36, 8.85], [-2.91, -6.7, 10.13], [-4.33, -9.19, 10.16], [-1.45, -7.53, 11.4], [-4.33, -7.52, 11.39], [-4.34, -5.85, 12.66], [-5.79, -8.36, 12.66], [-2.9, -6.69, 13.99], [-4.34, -9.2, 13.99], [-4.34, -5.85, 15.31], [-5.79, -8.36, 15.31], [-1.45, -7.52, 16.58], [-4.34, -7.52, 16.58], [-2.9, -6.69, 17.85], [-4.34, -9.2, 17.85], [-4.34, -5.85, 19.17], [-5.79, -8.36, 19.17], [-2.9, -6.69, 20.49], [-4.34, -9.2, 20.49], [-1.45, -7.52, 21.78], [-4.36, -7.51, 21.77], [-4.37, -5.84, 23.05], [-0.03, -8.32, 23.04], [-2.91, -6.68, 24.36], [-4.37, -9.18, 24.35], [-4.25, -5.8, 25.73], [-0.01, -8.35, 25.63], [-5.75, -10.01, 27.04], [-2.85, -4.99, 6.63], [-4.31, -4.16, 7.46], [-0.02, -6.7, 7.54], [-0.01, -3.35, 8.79], [-1.44, -5.85, 8.85], [-4.36, -4.19, 10.13], [-5.78, -6.68, 10.16], [-2.9, -5.02, 11.4], [-5.78, -5.01, 11.39], [-5.79, -3.34, 12.66], [-1.45, -5.85, 12.66], [-4.34, -4.18, 13.99], [-5.79, -6.69, 13.99], [-5.79, -3.34, 15.31], [-1.45, -5.85, 15.31], [-2.9, -5.02, 16.58], [-5.79, -5.02, 16.58], [-4.34, -4.18, 17.85], [-5.79, -6.69, 17.85], [-5.79, -3.34, 19.17], [-1.45, -5.85, 19.17], [-4.34, -4.18, 20.49], [-5.79, -6.69, 20.49], [-2.91, -5.01, 21.77], [-5.8, -5.02, 21.77], [-5.8, -3.33, 23.03], [-1.45, -5.84, 23.04], [-4.36, -4.16, 24.37], [-0.02, -6.66, 24.4], [-0.03, -3.31, 25.66], [-1.56, -5.77, 25.7], [-4.9, -7.31, 26.91], [-5.75, -10.01, 6.63], [-1.42, -9.18, 7.46], [-2.92, -1.68, 7.54], [-2.91, -8.37, 8.79], [-4.33, -0.83, 8.85], [-1.46, -9.2, 10.13], [-2.88, -1.66, 10.16], [-5.79, -0.01, 11.4], [-2.88, -10.03, 11.39], [-2.9, -8.36, 12.66], [-4.34, -0.84, 12.66], [-1.45, -9.2, 13.99], [-2.9, -1.67, 13.99], [-2.9, -8.36, 15.31], [-4.34, -0.84, 15.31], [0.0, 0.0, 16.58], [-2.9, 0.0, 16.58], [-1.45, -9.2, 17.85], [-2.9, -1.67, 17.85], [-2.9, -8.36, 19.17], [-4.34, -0.84, 19.17], [-1.45, -9.2, 20.49], [-2.9, -1.67, 20.49], [-0.01, -10.03, 21.77], [-2.9, -10.02, 21.77], [-2.91, -8.34, 23.03], [-4.37, -0.82, 23.02], [-1.47, -9.18, 24.37], [-2.93, -1.66, 24.35], [-2.92, -8.35, 25.68], [-4.38, -0.81, 25.61], [-3.18, -0.39, 26.96], [-4.3, -2.49, 6.63], [-5.76, -1.66, 7.46], [-1.47, -4.19, 7.54], [-1.46, -0.84, 8.79], [-2.88, -3.34, 8.85], [-0.01, -1.68, 10.13], [-1.43, -4.17, 10.16], [-4.34, -2.51, 11.4], [-1.44, -2.5, 11.39], [-1.45, -0.84, 12.66], [-2.9, -3.34, 12.66], [-5.79, -1.67, 13.99], [-1.45, -4.18, 13.99], [-1.45, -0.84, 15.31], [-2.9, -3.34, 15.31], [-4.34, -2.51, 16.58], [-1.45, -2.51, 16.58], [-5.79, -1.67, 17.85], [-1.45, -4.18, 17.85], [-1.45, -0.84, 19.17], [-2.9, -3.34, 19.17], [-5.79, -1.67, 20.49], [-1.45, -4.18, 20.49], [-4.35, -2.5, 21.77], [-1.46, -2.49, 21.77], [-1.47, -0.82, 23.04], [-2.92, -3.34, 23.03], [-0.02, -1.65, 24.36], [-1.45, -4.16, 24.34], [-1.5, -0.83, 25.67], [-2.88, -3.44, 25.73], [-1.73, -2.29, 26.93], [-5.65, -6.61, 45.21], [-5.65, -3.17, 44.61], [-2.75, -8.39, 44.56], [-1.43, -2.41, 44.21], [-5.65, -5.1, 44.4], [-4.07, -2.41, 44.21], [-4.32, -7.35, 44.42], [-2.75, -0.09, 44.18], [-1.18, -7.35, 44.42], [-5.65, -9.94, 44.12], [-2.75, -4.98, 44.11], [-1.38, -5.72, 43.15], [-5.65, -8.43, 43.12], [-4.13, -5.73, 43.15], [-4.2, -0.82, 43.31], [-2.75, -3.25, 43.32], [-1.31, -0.82, 43.31], [-5.65, -6.64, 42.34], [-2.75, -1.63, 42.24], [-4.06, -4.25, 42.05], [-5.65, -1.4, 42.08], [-1.45, -4.24, 42.05], [-1.14, -9.2, 42.05], [-2.75, -6.48, 42.09], [-4.36, -9.2, 42.05], [-5.65, -3.23, 41.48], [-2.75, -8.36, 41.44], [-5.65, -10.0, 40.88], [-2.75, -4.92, 40.86], [-5.65, -6.64, 40.31], [-2.75, -1.61, 40.33], [-1.47, -5.7, 39.64], [-5.64, -8.49, 39.64], [-4.03, -5.71, 39.64], [-4.37, -0.68, 39.64], [-2.74, -3.47, 39.64], [-1.13, -0.69, 39.64], [-5.64, -3.29, 39.52], [-2.74, -8.31, 39.52], [-1.3, -9.14, 38.56], [-5.64, -1.62, 38.55], [-4.2, -9.14, 38.56], [-4.2, -4.12, 38.56], [-2.75, -6.63, 38.55], [-1.3, -4.12, 38.56], [-5.65, -9.97, 37.59], [-2.75, -4.96, 37.59], [-4.02, -7.57, 37.47], [-5.65, -4.77, 37.47], [-1.47, -7.56, 37.47], [-1.13, -2.55, 37.47], [-2.75, -9.79, 37.47], [-4.36, -2.54, 37.47], [-5.64, -6.64, 36.85], [-2.74, -1.62, 36.85], [-5.64, -3.29, 36.24], [-2.75, -8.31, 36.24], [-5.65, -9.97, 35.64], [-2.75, -4.96, 35.64], [-1.47, -9.04, 35.02], [-5.64, -1.8, 35.02], [-4.03, -9.05, 35.02], [-4.37, -4.02, 35.02], [-2.74, -6.82, 35.02], [-1.13, -4.04, 35.02], [-5.64, -6.64, 34.9], [-2.74, -1.62, 34.9], [-1.3, -2.45, 33.94], [-5.64, -4.96, 33.94], [-4.2, -2.45, 33.94], [-4.2, -7.47, 33.94], [-2.75, -9.98, 33.94], [-1.3, -7.47, 33.94], [-5.65, -3.29, 32.97], [-2.75, -8.3, 32.97], [-4.02, -0.88, 32.85], [-5.65, -8.12, 32.85], [-1.47, -0.87, 32.85], [-1.13, -5.9, 32.85], [-2.75, -3.1, 32.85], [-4.36, -5.88, 32.85], [-5.64, -9.98, 32.25], [-2.74, -4.96, 32.23], [-5.64, -6.64, 31.64], [-2.75, -1.62, 31.64], [-5.65, -3.27, 31.04], [-2.74, -8.33, 31.04], [-1.48, -2.37, 30.41], [-5.63, -5.13, 30.4], [-4.03, -2.38, 30.4], [-4.34, -7.37, 30.42], [-2.75, -0.16, 30.42], [-1.13, -7.36, 30.41], [-5.62, -9.98, 30.29], [-2.72, -4.96, 30.25], [-1.25, -5.8, 29.31], [-5.63, -8.33, 29.31], [-4.2, -5.81, 29.35], [-4.23, -0.79, 29.31], [-2.74, -3.27, 29.34], [-1.29, -0.78, 29.33], [-5.63, -6.63, 28.38], [-2.76, -1.62, 28.32], [-3.98, -4.26, 28.2], [-5.68, -1.52, 28.29], [-1.47, -4.17, 28.13], [-1.16, -9.23, 28.32], [-2.75, -6.4, 28.18], [-4.27, -9.21, 28.22], [-5.52, -3.32, 27.7], [-2.62, -8.24, 27.79], [-2.75, -4.98, 27.0]], "largest_force_eV_per_A": 0.049}, "notes_on_the_results": {"warnings": ["Alone, the slab of LiNbO₂ has states deep in its gap, as a face that isn't fully reconstructed does. Its bare levels, the dipole and the work may therefore be far from a real surface's, and so may the line-up where the crystals hardly bond.", "The slab of ZnAl₂O₄ carries a field, by which its levels are put 0.68 eV lower at the interface than in its middle. The values are less sure for that.", "Alone, the slab of ZnAl₂O₄ has states deep in its gap, as a face that isn't fully reconstructed does. Its bare levels, the dipole and the work may therefore be far from a real surface's, and so may the line-up where the crystals hardly bond.", "The joined cell has rearranged, moving an atom of Li in LiNbO₂ by 2.9 Å, and another search could end elsewhere.", "Alone, the slab of ZnAl₂O₄ has rearranged, moving an atom of O by 3.1 Å. Its bare levels are that slab's, and the work is measured against it.", "The joined cell is the search's own, and wasn't started again from the lower bare film, so it may not be the lowest. A lower one would have a higher work, and could have another line-up and dipole.", "The comparison with measurements had each search's own bare slabs and joined cell, so it doesn't test a work that is found this way."]}, "run_times": ["structure search with the learned potential PET-MAD and D3 (240 atoms): 603 s on 16 vCPUs (Intel Xeon).", "r²SCAN+rVV10 potentials and edges of a bulk crystal in our DFT code, 2 runs (8 to 14 atoms): 7 to 8 s each on 16 vCPUs (AMD EPYC).", "HSE06 band edges of a bulk crystal in our DFT code, 2 runs (8 to 14 atoms): 5 to 9 s each on 16 vCPUs (AMD EPYC).", "r²SCAN+rVV10 relaxation of a slab in our DFT code, 2 runs (112 to 240 atoms): 439 to 628 s each on 16 vCPUs (Intel Xeon).", "r²SCAN+rVV10 single point of a slab in our DFT code, 2 runs (112 to 240 atoms): 90 to 172 s each on 16 vCPUs (Intel Xeon).", "r²SCAN+rVV10 relaxation of a slab in our DFT code (128 atoms): 241 s on 16 vCPUs (AMD EPYC).", "r²SCAN+rVV10 single point of a slab in our DFT code (128 atoms): 104 s on 16 vCPUs (AMD EPYC).", "r²SCAN+rVV10 relaxation of the film that starts from the table's slab in our DFT code (112 atoms): 325 s on 16 vCPUs (Intel Xeon).", "r²SCAN+rVV10 single point of the film that starts from the table's slab in our DFT code (112 atoms): 78 s on 16 vCPUs (Intel Xeon).", "HSE06 band edges of LiNbO₂, at listed points and over the zone, in our DFT code (8 atoms): 10 s on 16 vCPUs (Intel Xeon).", "HSE06 band edges of ZnAl₂O₄, at listed points and over the zone, in our DFT code (14 atoms): 14 s on 16 vCPUs (Intel Xeon)."]}